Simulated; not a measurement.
{"formula": "CsBeH3", "space_group": "C2/m", "property": "relaxed structure and formation energy", "method": {"name": "r²SCAN", "program": "dft", "known_error": "On compounds other than oxides and halides in our tests, it missed measured formation enthalpies by 0.06 eV per atom and volumes by 1.6% on average. Its competing phases and elements may have used any of our builds. Put on one zero, their energies agreed within 0.13 meV per atom in nine of ten, but about one magnetic run in fifty ended in another state."}, "notes": ["A learned potential took the relaxation's first steps, and DFT finished it. No distortion of lower symmetry was looked for, except any that an order of spins or orbitals brings, so the crystal may be unstable against one.", "The hull is built from a list of measured and predicted phases of these elements, in the same method. Most of those were relaxed by a learned potential and then loosely by DFT, which in a few left the potential's cell as it was.", "The formation energy leaves out zero-point energy, which matters with so much hydrogen.", "A label such as H1 counts that element's sites, in the structure's order.", "The formation energy is relative to bcc Cs, hcp Be and H₂ molecules.", "The gap in r²SCAN is typically 20 to 30% too narrow, by our tests."], "structure": {"cell": {"a": 9.689, "b": 7.237, "c": 4.843, "beta": 92.97}, "sites": [["Cs", "4i", 0.1864, 0, 0.3304], ["Be", "4g", 0, 0.3557, 0], ["H", "4i", 0.4156, 0, 0.8482], ["H", "8j", 0.082, 0.2476, 0.8266]], "relaxed_in": "r²SCAN", "before_relaxation": {"source": "a guess, made by putting other elements into another crystal's structure, and relaxing or resizing it with learned potentials", "space_group": "C2/m", "cell": {"a": 9.916, "b": 7.274, "c": 4.707, "beta": 91.52}, "sites": [["Cs", "4i", 0.1835, 0, 0.321], ["Be", "4g", 0, 0.3571, 0], ["H", "4i", 0.4162, 0, 0.8505], ["H", "8j", 0.0794, 0.2498, 0.8152]]}}, "values": {"formation_energy_eV_per_atom": -0.323, "energy_above_hull_meV_per_atom": 0, "cohesive_energy_eV_per_atom": 2.62, "band_gap_eV": 4.54, "gap_is_direct": false, "least_direct_gap_eV": 4.97, "density_g_per_cm3": 2.84, "volume_Å3_per_atom": 16.96, "magnetic_order": "none", "dimensions_of_bonding": 3, "is_polar": false, "nearest_neighbours_Å": {"Be–H": 1.42, "Cs–H": 3.02}, "neighbours": {"Cs": "10 H at 3.02 to 3.31 Å", "Be": "4 H (2 at 1.42 and 2 at 1.50 Å) [BeH₄ tetrahedron, angles 91 to 114°]", "H1": "2 Be at 1.50 Å (89° apart) and 2 Cs at 3.26 and 3.31 Å", "H2": "1 Be at 1.42 Å and 4 Cs at 3.02 to 3.22 Å"}, "shortest_distances_of_other_pairs_Å": {"Be–Be": 2.09, "Cs–Be": 3.49}, "lowest_mixture_of_other_formulas": [{"formula": "CsBe2H5", "space_group": "P4_132", "share_of_atoms": 0.533, "formation_energy_eV_per_atom": -0.26, "structure_is_by_analogy": true}, {"formula": "Cs2BeH4", "space_group": "Pnma", "share_of_atoms": 0.467, "formation_energy_eV_per_atom": -0.38, "structure_is_by_analogy": true}], "energy_above_that_mixture_meV_per_atom": -7}, "notes_on_the_results": {"notes": ["Through its 4 H, Be shares an edge with 1 Be. That count leaves out Cs.", "Learned potentials relaxed some other structures of this formula and put them higher, and DFT didn't calculate them. The nearest are in space groups P2_1/m and R-3m, and are estimated to lie about 150 and 195 meV per atom higher.", "The relaxed crystal is itself among the listed phases, one built by analogy with a form of CsBeCl₃.", "No moments survive from a start with parallel spins.", "The band gap is indirect, from a point near k = (0.74, 0, 0.11) to a point near k = (0.1, 0.36, 0.46). The least direct gap lies at a point near k = (0.44, 0.34, 0.33). Here k is in the reciprocal axes of the conventional cell."]}, "run_times": {"relaxation_and_ground_state": ["The learned potential PET-MAD, first guess at the structure, which DFT may not use (10 atoms): 11 s on 4 vCPUs (AMD EPYC).", "r²SCAN single point, 2 runs (10 atoms): 9 s (60 k-points, spin-polarised) and 9 s (216 k-points) on 4 vCPUs (AMD EPYC).", "r²SCAN relaxation (10 atoms, 60 k-points, 6 steps): 13 s on 4 vCPUs (AMD EPYC).", "r²SCAN single point with band energies, 3 runs (10 atoms, 60 k-points): from 6 s (bands at 103 k-points) to 8 s (bands at 75 k-points) on 4 vCPUs (AMD EPYC), summing to 21 s.", "Together these used 4.2 vCPU-minutes."]}}